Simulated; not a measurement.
{"series": "Reactions of PtCl2(CO) in the gas: oxidative addition", "what_changes": "the other molecule", "about": "These values are gathered from the members' own records, and the series may have further members that aren't given here. A pair of members is compared in the methods that have both. The methods disagree on it if two put it in opposite orders, each by more than any stated margin, and it's otherwise too close to tell if one is within that margin. Signs are counted likewise. A percentage is null where the mean size is within the margin. Agreement between methods doesn't show that they're right.", "quantities": [{"quantity": "the reaction's enthalpy at 298 K, in kJ/mol", "methods_and_checks": ["Single points in def2-TZVPD in PySCF, on ωB97X-D3(BJ) structures (or in a few cases ωB97X-V's) that the learned potential OrbMol-v2 proposed, with harmonic thermal terms. Each is one reaction of free molecules in the gas, which was listed by rule, and the pair may react faster in another way. Against measurements on small molecules, ωB97M-V missed three of our five marks. Its reaction enthalpies are off by 7 kJ/mol on average (8%) in 27 cases with no transition metal, which passed, and by 20 (24%) in 14 with one, which missed. Its 16 rates of abstraction are off threefold on average, which passed. Its 12 other rates are off twentyfold, and their changes between like cases by 106%, which missed. The worst are its only two of transition metals: Ti(NMe2)4 with NH3 is ten million times too slow, for no known reason, and Fe(CO)4 with H2, which changes spin, 20,000 times too fast. Its 20 activation energies are off by 7 kJ/mol (42%), which missed. In that order CCSD(T), which lacks that Ti case, is off by 6%, 16%, elevenfold, eightfold and 21%. Four more cases have no calculated rate. Nearly all the rates are of silanes and germanes, and none is of Mo, W, Ru, Rh or Ir, nor of an exchange between centres, a silylation, an addition to an oxo or a transfer of O."], "members": [{"note": "Its own record has doubts.", "ωB97M-V": -66.3, "PW6B95-D3(BJ)": -71.6, "PBE0-D3(BJ)": -75.6, "r²SCAN-D4": -89.2}, {"note": "Its own record has doubts.", "ωB97M-V": 56.8, "PW6B95-D3(BJ)": 58.5, "PBE0-D3(BJ)": 51.5, "r²SCAN-D4": 23.9}, {"note": "Its own record has doubts.", "ωB97M-V": 33.1, "PW6B95-D3(BJ)": 47.7, "PBE0-D3(BJ)": 40.4, "r²SCAN-D4": 37.5}, {"note": "Its own record has doubts.", "ωB97M-V": -39.3, "PW6B95-D3(BJ)": -43.0, "PBE0-D3(BJ)": -47.1, "r²SCAN-D4": -72.7}, {"note": "Its own record has doubts.", "ωB97M-V": -121.6, "PW6B95-D3(BJ)": -116.4, "PBE0-D3(BJ)": -124.9, "r²SCAN-D4": -126.3}, {"note": "Its own record has doubts.", "ωB97M-V": -18.5, "PW6B95-D3(BJ)": -1.2, "PBE0-D3(BJ)": -8.5, "r²SCAN-D4": -5.6}, {"note": "Its own record has doubts.", "ωB97M-V": 57.4, "PW6B95-D3(BJ)": 61.4, "PBE0-D3(BJ)": 53.7, "r²SCAN-D4": 28.6}, {"note": "Its own record has doubts.", "ωB97M-V": -21.5, "PW6B95-D3(BJ)": -19.4, "PBE0-D3(BJ)": -27.5, "r²SCAN-D4": -37.8}, {"note": "Its own record has doubts.", "ωB97M-V": -20.3, "PW6B95-D3(BJ)": -19.9, "PBE0-D3(BJ)": -27.4, "r²SCAN-D4": -39.0}, {"note": "Its own record has doubts.", "ωB97M-V": 5.0, "PW6B95-D3(BJ)": 7.4, "PBE0-D3(BJ)": 0.2, "r²SCAN-D4": -13.6}, {"note": "Its own record has doubts.", "ωB97M-V": 63.1, "PW6B95-D3(BJ)": 67.1, "PBE0-D3(BJ)": 61.9, "r²SCAN-D4": 32.9}, {"note": "Its own record has doubts.", "ωB97M-V": -33.7, "PW6B95-D3(BJ)": -33.8, "PBE0-D3(BJ)": -38.9, "r²SCAN-D4": -45.2}, {"note": "Its own record has doubts.", "ωB97M-V": -25.2, "PW6B95-D3(BJ)": -22.9, "PBE0-D3(BJ)": -25.6, "r²SCAN-D4": -55.6}, {"note": "Its own record has doubts.", "ωB97M-V": 26.7, "PW6B95-D3(BJ)": 32.3, "PBE0-D3(BJ)": 22.4, "r²SCAN-D4": 5.8}, {"note": "Its own record has doubts.", "ωB97M-V": -83.3, "PW6B95-D3(BJ)": -81.8, "PBE0-D3(BJ)": -92.0, "r²SCAN-D4": -93.4}, {"note": "Its own record has doubts.", "ωB97M-V": -175.2, "PW6B95-D3(BJ)": -167.7, "PBE0-D3(BJ)": -170.6, "r²SCAN-D4": -174.8}, {"note": "Its own record has doubts.", "ωB97M-V": -26.0, "PW6B95-D3(BJ)": -26.4, "PBE0-D3(BJ)": -28.0, "r²SCAN-D4": -27.8}, {"note": "Its own record has doubts.", "ωB97M-V": -126.9, "PW6B95-D3(BJ)": -120.4, "PBE0-D3(BJ)": -129.9, "r²SCAN-D4": -131.8}, {"note": "Its own record has doubts.", "ωB97M-V": -124.5, "PW6B95-D3(BJ)": -118.5, "PBE0-D3(BJ)": -128.3, "r²SCAN-D4": -129.4}, {"note": "Its own record has doubts.", "ωB97M-V": -113.5, "PW6B95-D3(BJ)": -107.3, "PBE0-D3(BJ)": -116.9, "r²SCAN-D4": -118.7}]}, {"quantity": "the enthalpy of the fastest path's highest saddle over the free reactants at 298 K, in kJ/mol", "methods_and_checks": ["Single points in def2-TZVPD in PySCF, on ωB97X-D3(BJ) structures (or in a few cases ωB97X-V's) that the learned potential OrbMol-v2 proposed, with harmonic thermal terms. Each is one reaction of free molecules in the gas, which was listed by rule, and the pair may react faster in another way. Against measurements on small molecules, ωB97M-V missed three of our five marks. Its reaction enthalpies are off by 7 kJ/mol on average (8%) in 27 cases with no transition metal, which passed, and by 20 (24%) in 14 with one, which missed. Its 16 rates of abstraction are off threefold on average, which passed. Its 12 other rates are off twentyfold, and their changes between like cases by 106%, which missed. The worst are its only two of transition metals: Ti(NMe2)4 with NH3 is ten million times too slow, for no known reason, and Fe(CO)4 with H2, which changes spin, 20,000 times too fast. Its 20 activation energies are off by 7 kJ/mol (42%), which missed. In that order CCSD(T), which lacks that Ti case, is off by 6%, 16%, elevenfold, eightfold and 21%. Four more cases have no calculated rate. Nearly all the rates are of silanes and germanes, and none is of Mo, W, Ru, Rh or Ir, nor of an exchange between centres, a silylation, an addition to an oxo or a transfer of O."], "members": [{"member": "PtCl2(CO) + CH3CH2I → Pt(C2H5)Cl2I(CO)", "note": "Its own record has doubts.", "ωB97M-V": 3.5, "PW6B95-D3(BJ)": -3.0, "PBE0-D3(BJ)": -0.5, "r²SCAN-D4": -5.9}, {"member": "PtCl2(CO) + CH3OH → PtH(CH3O)Cl2(CO)", "note": "Its own record has doubts.", "ωB97M-V": 75.8, "PW6B95-D3(BJ)": 73.8, "PBE0-D3(BJ)": 66.8, "r²SCAN-D4": 40.5}, {"member": "PtCl2(CO) + CH4 → PtH(CH3)Cl2(CO)", "note": "Its own record has doubts.", "ωB97M-V": 41.5, "PW6B95-D3(BJ)": 55.8, "PBE0-D3(BJ)": 47.7, "r²SCAN-D4": 47.3}, {"member": "PtCl2(CO) + Cl2 → PtCl4(CO)", "note": "Its own record has doubts.", "ωB97M-V": 35.0, "PBE0-D3(BJ)": 21.9, "r²SCAN-D4": 0.2}, {"member": "PtCl2(CO) + H2 → PtH2Cl2(CO)", "note": "Its own record has doubts.", "ωB97M-V": -14.3, "PW6B95-D3(BJ)": 4.0, "PBE0-D3(BJ)": -4.0, "r²SCAN-D4": 1.4}, {"member": "PtCl2(CO) + H2O → PtH(OH)Cl2(CO)", "note": "Its own record has doubts.", "ωB97M-V": 86.5, "PW6B95-D3(BJ)": 89.2, "PBE0-D3(BJ)": 82.2, "r²SCAN-D4": 58.4}, {"member": "PtCl2(CO) + H2S → PtH(SH)Cl2(CO)", "note": "Its own record has doubts.", "ωB97M-V": -21.9, "PW6B95-D3(BJ)": -20.4, "PBE0-D3(BJ)": -28.8, "r²SCAN-D4": -37.2}, {"member": "PtCl2(CO) + HBr → PtHBrCl2(CO)", "note": "Its own record has doubts.", "ωB97M-V": -7.3, "PW6B95-D3(BJ)": -8.5, "PBE0-D3(BJ)": -14.9, "r²SCAN-D4": -23.2}, {"member": "PtCl2(CO) + HCl → PtHCl3(CO)", "note": "Its own record has doubts.", "ωB97M-V": 15.1, "PW6B95-D3(BJ)": 14.1, "PBE0-D3(BJ)": 6.7, "r²SCAN-D4": -6.6}, {"member": "PtCl2(CO) + HF → PtHCl2F(CO)", "note": "Its own record has doubts.", "ωB97M-V": 112.8, "PW6B95-D3(BJ)": 114.8, "PBE0-D3(BJ)": 110.1, "r²SCAN-D4": 81.5}, {"member": "PtCl2(CO) + HI → PtHCl2I(CO)", "note": "Its own record has doubts.", "ωB97M-V": -34.6, "PBE0-D3(BJ)": -42.1, "r²SCAN-D4": -46.8}, {"member": "PtCl2(CO) + N2H4 → Pt(NH2)2Cl2(CO)", "note": "Its own record has doubts.", "ωB97M-V": 53.9, "PBE0-D3(BJ)": 45.7, "r²SCAN-D4": 9.7}, {"member": "PtCl2(CO) + NH3 → PtH(NH2)Cl2(CO)", "note": "Its own record has doubts.", "ωB97M-V": 45.3, "PW6B95-D3(BJ)": 50.3, "PBE0-D3(BJ)": 40.8, "r²SCAN-D4": 25.5}, {"member": "PtCl2(CO) + PH3 → PtH(PH2)Cl2(CO)", "note": "Its own record has doubts.", "ωB97M-V": -74.1, "PW6B95-D3(BJ)": -74.3, "PBE0-D3(BJ)": -82.2, "r²SCAN-D4": -82.0}, {"member": "PtCl2(CO) + Si2H6 → Pt(SiH3)2Cl2(CO)", "note": "Its own record has doubts.", "ωB97M-V": -80.6, "PW6B95-D3(BJ)": -78.4, "PBE0-D3(BJ)": -82.0, "r²SCAN-D4": -77.4}, {"member": "PtCl2(CO) + SiH2Cl2 → Pt(SiH2Cl)Cl3(CO)", "note": "Its own record has doubts.", "ωB97M-V": -26.5, "PW6B95-D3(BJ)": -24.2, "PBE0-D3(BJ)": -25.1, "r²SCAN-D4": -21.2}, {"member": "PtCl2(CO) + SiH4 → PtH(SiH3)Cl2(CO)", "note": "Its own record has doubts.", "ωB97M-V": -102.7, "PW6B95-D3(BJ)": -90.4, "PBE0-D3(BJ)": -94.4, "r²SCAN-D4": -88.5}], "agreement": {"margin": 4.0, "all methods": {"on_each_member's_sign": {"agree": 13, "disagree": 1, "too_close_to_tell": 3}, "on_each_pair's_order": {"agree": 124, "disagree": 8, "too_close_to_tell": 4}}, "PBE0-D3(BJ) against ωB97M-V": {"on_each_member's_sign": {"agree": 15, "disagree": 0, "too_close_to_tell": 2}, "on_each_pair's_order": {"agree": 130, "disagree": 1, "too_close_to_tell": 5}, "mean_difference": -3.5, "mean_absolute_difference_as_percent_of_the_mean_size": 13.5, "mean_absolute_difference_in_changes_between_members_as_percent_of_their_mean_size": 10.2}, "r²SCAN-D4 against ωB97M-V": {"on_each_member's_sign": {"agree": 13, "disagree": 1, "too_close_to_tell": 3}, "on_each_pair's_order": {"agree": 124, "disagree": 8, "too_close_to_tell": 4}, "mean_difference": -13.6, "mean_absolute_difference_as_percent_of_the_mean_size": 38.5, "mean_absolute_difference_in_changes_between_members_as_percent_of_their_mean_size": 29.9}, "PW6B95-D3(BJ) against ωB97M-V": {"on_each_member's_sign": {"agree": 12, "disagree": 0, "too_close_to_tell": 2}, "on_each_pair's_order": {"agree": 87, "disagree": 2, "too_close_to_tell": 2}, "mean_difference": 3.55, "mean_absolute_difference_as_percent_of_the_mean_size": 10.1, "mean_absolute_difference_in_changes_between_members_as_percent_of_their_mean_size": 9.9}}}]}